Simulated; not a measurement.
{"property": "nucleation of a metal on a surface: a small cluster, flat against heaped", "metal": "Au", "atoms": 5, "substrate": "monolayer WSe₂", "series": ["Au clusters on monolayer WSe₂, by the number of atoms", "Clusters of 5 atoms on monolayer WSe₂, by the metal", "Clusters of 5 Au atoms, by the substrate"], "slab": "It's one free-standing layer. Its cell has 48 atoms.", "method": "Plane-wave PAW DFT, with a dipole correction, a 2×2 k-mesh and 0.03 eV of Gaussian smearing, from which the energies are extrapolated to none. r²SCAN+rVV10 (cutoff 450 eV) chose the structures. PBEsol (420 eV) and rev-vdW-DF2 (420 eV) relaxed those again wherever they give a value, with no wider search. Each of these has its own lattice constant. In the DFT code each final energy had a search for lower electronic states with collinear spins, which doesn't try every magnetic order. There is no spin–orbit, zero-point or thermal term, and no vibrations were calculated. The free atom is in each method's lowest state, which needn't be the real atom's.", "search": "The learned potentials PET-MAD-S v1.6.0 and PET-OMat-S v1.0.0 (with D3) and a third one relaxed 502 random, grown and altered starts, and any that split or came within 4.3 Å of its periodic image was dropped. r²SCAN+rVV10 at 450 eV on a 1×1 k-mesh shifted off Γ began to relax 14 of their low structures, and went on with 6, of which 4 had the full settings. A potential also chose some of the relaxations' steps, but every structure here ends on DFT's own forces (at most 0.06 eV/Å, or 0.08 in the other relaxed methods).", "definitions": "A cluster is heaped if an atom sits on top of others, or stands over 1.2 Å above one and clearly further from the slab, so an upright one counts. Any other is called flat, and can be tilted, puckered or even three-dimensional. Either may be a saddle. One under which a bond of the slab has parted counts apart, as reacted. Reactions, alloying and defects weren't searched for. But for their difference, the energies are of the lower of flat and heaped, and a positive binding is a gain.", "known_errors": "This method missed our own marks against measurements. In r²SCAN+rVV10, dimers' binding on metals had a median error of 47% (0.09 eV; always guessing the measured median gives 34%), too strong in 6 of 14, with the right sign in 10 of 11 changes over 0.1 eV. Lone atoms' binding, nearly all on metals, had a median error of 26% (0.53 eV; always guessing the measured median gives 15%), too strong in 21 of 26, with the right sign in 48 of 62 changes over 0.1 eV. Whether the flat cluster of six is the lower gave the observed wetting in 50 of 59 pairs, and wrongly said 'wets' in 9 and 'does not wet' in 0, while guessing that metals alone are wetted gets 50. No nitride, silica or passivated face was among these. A search of twice the effort from another seed, on 25 random pairs of this sort, ended over 0.1 eV lower for 8 of 129 structures and as much higher for 1 (by at most 1.2 eV, or 11% of that one's binding against free atoms). It found 6 forms that the first hadn't, and missed 3. With a denser mesh (and a metal one layer thicker) or a wider sheet, the binding per atom of 12 clusters of four against free atoms moved by at most 0.09 eV (2%). Heaped less flat moved by at most 0.11 eV (10% of its mean size), but for one case whose new search missed the lowest heap, by 2.0 eV.", "doubts": ["Some of these results are doubtful; see the notes after them."], "note": "Its flat form's atoms differ in height by 1.0 Å, so that form isn't a level layer.", "energies_eV": {"heaped less flat, for the whole cluster (positive if flat is lower)": {"r²SCAN+rVV10": -0.09, "PBEsol": -0.15, "rev-vdW-DF2": -0.1}, "binding per atom, against lone adatoms": {"r²SCAN+rVV10": 1.34, "PBEsol": 1.29, "rev-vdW-DF2": 1.2}, "binding of the last atom, against a lone adatom": {"r²SCAN+rVV10": 1.4, "PBEsol": 1.38, "rev-vdW-DF2": 1.19}, "energy per atom over the bulk metal": {"r²SCAN+rVV10": 1.53, "PBEsol": 1.43, "rev-vdW-DF2": 1.31}, "binding per atom, against free atoms": {"r²SCAN+rVV10": 2.29, "PBEsol": 2.3, "rev-vdW-DF2": 2.06}, "binding against two clusters, of 3 and 2 atoms": {"r²SCAN+rVV10": 1.56, "PBEsol": 1.58, "rev-vdW-DF2": 1.28}}, "agreement_on_the_sign": {"heaped less flat, for the whole cluster (positive if flat is lower)": "all 3 methods agree", "binding per atom, against lone adatoms": "all 3 methods agree"}, "structures_in_r²SCAN+rVV10": {"surface_cell_ang": [[13.2, 0.0], [6.6, 11.43]], "flat": {"shape": "three-dimensional", "raised_atoms": 0, "distances_between_neighbours_ang": [2.62, 2.62, 2.67, 2.67, 2.69, 2.73, 2.73], "each_atom's_nearest_in_the_slab_ang": ["Se 3.49", "Se 2.70", "Se 2.60", "Se 2.60", "Se 2.69"], "heights_over_the_clean_slab's_highest_atom_but_H_ang": [3.49, 2.51, 2.47, 2.47, 2.51], "largest_move_of_a_slab_atom_but_H_ang": 0.02, "bader_charge_e": -0.19, "atoms'_Hirshfeld_moments_muB": [0.2, 0.1, 0.2, 0.2, 0.1], "moment_of_the_cell_muB": 1.0, "highest_filled_and_lowest_empty_level_on_the_mesh_from_the_vacuum_eV": [-5.06, -4.83], "binding_within_the_cluster_lifted_off_and_frozen_eV": 9.11, "binding_of_that_frozen_cluster_to_the_slab_eV": 2.24, "distance_to_its_periodic_image_ang": 8.4, "atoms_from_its_middle_ang": ["Au 0.64 -0.37 0.80", "Au -0.30 -2.61 -0.18", "Au -1.89 -0.46 -0.22", "Au -0.55 1.87 -0.22", "Au 2.10 1.57 -0.18"], "nearest_slab_atoms_ang": ["Se -1.03 2.52 -2.69", "Se -2.69 -0.37 -2.69", "Se 2.30 2.50 -2.70", "Se -1.02 -3.24 -2.70"]}, "heaped": {"shape": "planar", "raised_atoms": 2, "distances_between_neighbours_ang": [2.64, 2.64, 2.67, 2.67, 2.68, 2.68, 2.69], "each_atom's_nearest_in_the_slab_ang": ["Se 4.98", "Se 4.98", "Se 2.57", "Se 2.49", "Se 2.57"], "heights_over_the_clean_slab's_highest_atom_but_H_ang": [4.75, 4.75, 2.47, 2.44, 2.47], "largest_move_of_a_slab_atom_but_H_ang": 0.05, "bader_charge_e": -0.18, "atoms'_Hirshfeld_moments_muB": [0.2, 0.2, 0.1, 0.1, 0.1], "moment_of_the_cell_muB": 1.0, "highest_filled_and_lowest_empty_level_on_the_mesh_from_the_vacuum_eV": [-4.49, -4.3], "binding_within_the_cluster_lifted_off_and_frozen_eV": 9.36, "binding_of_that_frozen_cluster_to_the_slab_eV": 2.08, "distance_to_its_periodic_image_ang": 7.8, "atoms_from_its_middle_ang": ["Au 0.68 1.16 1.37", "Au -0.67 -1.16 1.37", "Au -1.35 -2.31 -0.90", "Au 0.00 0.00 -0.93", "Au 1.34 2.32 -0.90"], "nearest_slab_atoms_ang": ["Se 0.05 -0.03 -3.43", "Se 1.70 2.84 -3.39", "Se -1.61 -2.90 -3.39"]}}, "lone_adatom": {"binding_against_the_free_atom_eV": {"r²SCAN+rVV10": 0.95, "PBEsol": 1.01, "rev-vdW-DF2": 0.86}, "in_r²SCAN+rVV10": {"each_atom's_nearest_in_the_slab_ang": ["Se 2.61"], "heights_over_the_clean_slab's_highest_atom_but_H_ang": [2.17], "largest_move_of_a_slab_atom_but_H_ang": 0.02, "bader_charge_e": -0.11, "atoms'_Hirshfeld_moments_muB": [0.6], "moment_of_the_cell_muB": 1.0, "highest_filled_and_lowest_empty_level_on_the_mesh_from_the_vacuum_eV": [-5.12, -4.5]}}, "free_atom's_unpaired_electrons": {"r²SCAN+rVV10": 1.0, "PBEsol": 1.0, "rev-vdW-DF2": 1.0, "HSE06+D3(BJ)": 1.0}, "bulk_metal_cohesive_energy_eV": {"r²SCAN+rVV10": 3.82, "PBEsol": 3.73, "rev-vdW-DF2": 3.37}, "clean_slab_in_r²SCAN+rVV10": {"band_edges_from_the_vacuum_on_a_3x3_mesh_through_Gamma_eV": [-5.35, -3.64]}, "other_runs": "Those of the lone adatom, the clean slab and the other references are in this pair's record of two atoms, and each smaller cluster's in its own.", "notes_on_the_results": {"doubts": ["The program questioned the state or energy of the flat cluster in r²SCAN+rVV10 (unconfirmed_state) and the flat cluster in rev-vdW-DF2 (unconfirmed_state)."]}, "run_times": ["relaxations with a learned potential, and not DFT, 4 runs (53 atoms): 1 to 17 s each on one shared H100.", "search for a cluster's structures on the learned potential PET-MAD-S v1.6.0 (53 atoms): 243 s on 8 vCPUs (AMD EPYC).", "search for a cluster's structures on the learned potential PET-OMat-S v1.0.0 (53 atoms): 179 s on 8 vCPUs (AMD EPYC).", "r²SCAN+rVV10 points of a first look at a cluster (first steps chosen on PET-MAD-S v1.6.0, corrected to them), in the DFT code, 3 runs (53 atoms): 112 to 165 s each on 8 vCPUs (AMD EPYC, Intel Xeon).", "r²SCAN+rVV10 points of a first look at a cluster (first steps chosen on PET-OMat-S v1.0.0, corrected to them), in the DFT code, 5 runs (53 atoms): 83 to 157 s each on 8 vCPUs (AMD EPYC, Intel Xeon).", "r²SCAN+rVV10 points of a first look at a cluster, in the DFT code, 6 runs (53 atoms): 78 to 383 s each on 8 vCPUs (AMD EPYC, Intel Xeon).", "r²SCAN+rVV10 points that relax a cluster (first steps chosen on PET-MAD-S v1.6.0, corrected to them), in the DFT code (53 atoms): 89 s on 8 vCPUs (AMD EPYC).", "r²SCAN+rVV10 points that relax a cluster (first steps chosen on PET-OMat-S v1.0.0, corrected to them), in the DFT code, 2 runs (53 atoms): 59 to 159 s each on 8 vCPUs (AMD EPYC, Intel Xeon).", "r²SCAN+rVV10 points that relax a cluster, in the DFT code, 2 runs (53 atoms): 250 to 389 s each on 8 vCPUs (Intel Xeon).", "r²SCAN+rVV10 points that relax a cluster, with the search for lower states (first steps chosen on PET-MAD-S v1.6.0, corrected to them), in the DFT code (53 atoms): 601 s on 16 vCPUs (AMD EPYC).", "r²SCAN+rVV10 points that relax a cluster, with the search for lower states (first steps chosen on PET-OMat-S v1.0.0, corrected to them), in the DFT code, 2 runs (53 atoms): 682 to 1,999 s each on 16 vCPUs (Intel Xeon).", "r²SCAN+rVV10 points that relax a cluster, with the search for lower states, in the DFT code (53 atoms): 1,346 s on 16 vCPUs (AMD EPYC 9755).", "PBEsol points that relax a cluster, with the search for lower states (first steps chosen on PET-MAD-S v1.6.0, corrected to them), in the DFT code (53 atoms): 760 s on 16 vCPUs (AMD EPYC 9755).", "rev-vdW-DF2 points that relax a cluster, with the search for lower states (first steps chosen on PET-MAD-S v1.6.0, corrected to them), in the DFT code (53 atoms): 314 s on 16 vCPUs (AMD EPYC).", "r²SCAN+rVV10 single points of a cluster lifted off its slab, with the search for lower states, in the DFT code, 2 runs (5 atoms): 162 to 248 s each on 8 vCPUs (AMD EPYC 9755, Intel Xeon).", "PBEsol points that relax a cluster, with the search for lower states (first steps chosen on PET-OMat-S v1.0.0, corrected to them), in the DFT code (53 atoms): 236 s on 16 vCPUs (Intel Xeon).", "rev-vdW-DF2 points that relax a cluster, with the search for lower states (first steps chosen on PET-OMat-S v1.0.0, corrected to them), in the DFT code (53 atoms): 339 s on 16 vCPUs (Intel Xeon)."]}